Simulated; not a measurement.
{"formula": "RbLi2Be2H7", "space_group": "Pnma", "property": "effective masses", "method": {"name": "r²SCAN without spin–orbit coupling or phonons, as the bare bands' conductivity masses, averaged over each edge's carriers at 300 K", "program": "The DFT code and BoltzTraP2 26.3.1", "known_error": "In our tests against HSE06 with spin–orbit coupling, r²SCAN's mean masses were 8% off for the electrons of 12 semiconductors and 13% off for the holes of nine, which were mostly too light."}, "notes": ["A carrier's mass is the harmonic mean over directions.", "The distance to the next band is the least at one k-point, among the states within 0.1 eV of the edge.", "Coordinates of k are in the reciprocal axes of the conventional cell.", "The remaining notes are on the crystal's structure and ground state.", "The gap in r²SCAN is typically 20 to 30% too narrow, by our tests."], "values": {"electron_mass_mₑ": 0.71, "electron_masses_by_direction_mₑ": {"along b": 0.56, "along c": 0.74, "along a": 0.91}, "electron_density_of_states_mass_mₑ": 1.1, "effective_density_of_conduction_states_at_300_K_per_cm3": 3e+19, "conduction_bottom_at": "zone-boundary point k = (0, 0.5, 0.5)", "distance_to_the_next_conduction_band_eV": 0.0, "hole_mass_mₑ": 2.1, "hole_masses_by_direction_mₑ": {"along a": 1.4, "along b": 2.5, "along c": 2.9}, "hole_density_of_states_mass_mₑ": 2.1, "effective_density_of_valence_states_at_300_K_per_cm3": 7.8e+19, "valence_top_at": "Γ", "distance_to_the_next_valence_band_eV": 0.0}, "structure": {"cell": {"a": 9.5, "b": 12.078, "c": 4.676}, "sites": [["Rb", "4c", 0.1291, 0.25, 0.2245], ["Li", "8d", 0.1309, 0.5093, 0.6893], ["Be", "8d", 0.1201, 0.6336, 0.2429], ["H", "4c", 0.3535, 0.25, 0.8186], ["H", "8d", 0.006, 0.1018, 0.6147], ["H", "8d", 0.1169, 0.6217, 0.9427], ["H", "8d", 0.2326, 0.5754, 0.3816]], "relaxed_in": "r²SCAN", "starting_structure": "a guess, made by putting other elements into another crystal's structure, and relaxing or resizing it with learned potentials"}, "ground_state": {"method": "r²SCAN", "program": "dft", "energy_above_hull_meV_per_atom": 0, "magnetic_order": "none"}, "notes_on_the_results": {"notes": ["Two bands meet at the conduction bottom, to within 5 meV.", "The remaining notes are on the crystal's structure and ground state.", "The crystal's relaxation began in space group Pc with 48 atoms in the primitive cell, and ended within 0.03 Å of the higher symmetry of space group Pnma."]}, "run_times": {"this_property": ["r²SCAN single point with band energies, 6 runs (48 atoms, 16 k-points): from 7 s (bands at 17 k-points) to 82 s (bands at 320 k-points) on 16 vCPUs, summing to 3.2 min.", "BoltzTraP2, band interpolation and Boltzmann transport (48 atoms, 9 bands, 438 irreducible k-points): 16 s on 4 vCPUs (Intel Xeon).", "Together these used 52 vCPU-minutes."]}}